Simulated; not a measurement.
{"title": "Diffusion of Fe through Ni₂Si, as an interstitial", "series": ["Fe in silicides, between the sites", "Guests in Ni₂Si, between the sites"], "method": "Plane-wave PAW DFT in our DFT code, in a neutral periodic cell of the ideal crystal, of fixed size, at 0 K, with no zero-point energy or spin–orbit coupling. The learned potential PET-OMat-S 1.0 proposed starting structures, and gives none of the values. r²SCAN relaxed them with quicker settings: a 2×2×2 k-mesh, a smearing of 0.2 eV, coarser grids, larger cores for a host's late metals, and plane waves that fade out around 390 eV. r²SCAN's energies are single points at those structures, on a 7×7×6 mesh (interpolated from a coarser one) with that cutoff at 510 eV and a search for lower electronic and magnetic states, and are extrapolated from a smearing of 0.1 eV to none. PBEsol, RPBE and optB86b-vdW gave single points on the coarse mesh, with spin only where r²SCAN has moments and with those structures stretched to each one's own lattice, and take r²SCAN's correction for the mesh.", "search": "The potential found 29 forms and tried 105 paths between them. r²SCAN then made 44 relaxations, screened the saddles that could matter by single points, and made 36 climbing-image elastic bands, from bent starts. No saddle's vibrations were calculated. The search lets the guest push out a host atom that stays near, but adds no other defect to the ideal crystal. This is diffusion through the perfect lattice, while in a real film grain boundaries are often much faster.", "definitions": "The migration barrier is the highest saddle of the lowest path found on which the guest can travel without end, over the defect's lowest form. The highest saddle over the guest's own element is the solution energy plus the barrier. The guest comes from body-centred cubic Fe, whose atoms' moments, in μB, are 2.6 in r²SCAN, 2.1 in PBEsol, 2.2 in RPBE and 2.1 in optB86b-vdW. A relaxation volume is by how much the defect would swell the crystal at a fixed shape (which the bulk modulus also assumes), and directions are on the conventional cell's three axes.", "known_errors": "Interstitials' barriers in compounds haven't been checked against measurements. In tests, a final mesh 1.6 times as dense moved 9 barriers by 0.01 eV on average (0.4% of their size, and 0.03 eV at most), and 21 vacancies' formation energies by 0.03 eV on average (1.4% of their size, and 0.13 eV at most). Cells of twice the size moved 14 barriers by 0.09 eV on average (3.0% of their size, and 0.39 eV at most), and 12 vacancies' formation energies by 0.07 eV on average (2.3% of their size, and 0.29 eV at most). VASP in our DFT code's place moved 7 barriers by 0.01 eV on average (0.3% of their size, and 0.02 eV at most), and 4 vacancies' formation energies by 0.01 eV on average (0.3% of their size, and 0.02 eV at most). The search can miss a lower path or form. Of 53 routes that a test searched again, twice as hard and with other potentials, 4 ended with a saddle or a resting form over 0.1 eV lower, and 2 with one that much higher, by up to 23% of the barrier. ", "host": {"name": "Ni₂Si", "structure": "Co₂Si type", "space_group": "Pnma (62)", "r²SCAN lattice constants, Å": [4.93, 3.698, 7.01], "r²SCAN bulk modulus, GPa": 219, "supercell": "96 sites, at least 10.19 Å from their images", "formation energy, eV per atom": {"r²SCAN": -0.53, "PBEsol": -0.62, "RPBE": -0.51, "optB86b-vdW": -0.54}, "r²SCAN mean Bader charges, e": {"Ni": -0.28, "Si": 0.56}, "r²SCAN chemical potentials, in eV from the pure elements'": {"Ni-rich": {"Ni": 0.0, "Si": -1.58}, "Si-rich": {"Ni": -0.79, "Si": 0.0}}}, "values": {"migration barrier, eV": {"r²SCAN": 0.68, "PBEsol": 0.89, "RPBE": 0.64, "optB86b-vdW": 0.76}, "solution energy, eV": {"r²SCAN": 3.75, "PBEsol": 3.38, "RPBE": 3.15, "optB86b-vdW": 3.2}, "highest saddle over the guest's own element, eV": {"r²SCAN": 4.42, "PBEsol": 4.27, "RPBE": 3.78, "optB86b-vdW": 3.96}, "directions": "That barrier is for travel along [0 1 0] or any equivalent.", "migration barrier within the (0 0 1) plane or any equivalent, eV": {"r²SCAN": 0.69, "PBEsol": 0.9, "RPBE": 0.68, "optB86b-vdW": 0.8}, "migration barrier in all three dimensions, eV": {"r²SCAN": 0.73, "PBEsol": 0.98, "RPBE": 0.72, "optB86b-vdW": 0.84}, "with the guest never resting on a host atom's site": {"lowest such form over the lowest of all, eV": {"r²SCAN": 0.29, "PBEsol": 0.36, "RPBE": 0.29, "optB86b-vdW": 0.33}, "migration barrier from that form, eV": {"r²SCAN": 1.09, "PBEsol": 1.34, "RPBE": 1.07, "optB86b-vdW": 1.18}}, "agreement": "r²SCAN, PBEsol, RPBE and optB86b-vdW put the migration barrier from 0.64 to 0.89 eV, a spread of 37% of r²SCAN's value."}, "rates": {"about": "Each is log₁₀ of a rate in s⁻¹, as ν exp(−E/kT) with that functional's energy. ν is 3 THz, the frequency in a sine-shaped well of the limiting hop's r²SCAN height, length and mass. That leaves out the entropy and the number of equivalent hops, which can add two or more decades, and an error of 0.1 eV is 0.75 decades at 400 °C.", "one interstitial's passages over the highest saddle": {"100 °C": {"r²SCAN": 3.4, "PBEsol": 0.5, "RPBE": 3.9, "optB86b-vdW": 2.3}, "400 °C": {"r²SCAN": 7.4, "PBEsol": 5.8, "RPBE": 7.7, "optB86b-vdW": 6.8}, "800 °C": {"r²SCAN": 9.3, "PBEsol": 8.3, "RPBE": 9.5, "optB86b-vdW": 8.9}}}, "the lowest form, in r²SCAN": {"form": "The guest is on a site of Ni, 0.18 Å from its centre. Empty or shared site: Ni (3.3 Å from the guest). An atom of Ni (2.7 Å from the guest) lies off the sites, 2.05 Å from an atom of Si. An atom of Ni (3.9 Å from the guest) lies off the sites, 2.05 Å from an atom of Si.", "guest's nearest atoms' distances, Å": {"Si": [2.36, 2.39, 2.51, 2.56, 2.57], "Ni": [2.61, 2.62, 2.63, 2.64, 2.64, 2.69, 2.74, 2.76, 2.76]}, "guest's Bader charge, e": 0.33, "guest's Bader volume, Å³": 10.5, "guest's moment, μB": 2.25, "relaxation volume, Å³": 19.3, "atoms around the guest (x y z from it, Å)": "Si -1.38 1.86 0.43; Si -1.39 -1.86 0.59; Si 1.30 0.17 2.14; Si 1.21 1.80 -1.35; Si 1.21 -1.86 -1.29; Ni 2.50 -0.02 -0.74; Ni 1.57 -1.86 0.95; Ni 0.63 -0.05 -2.55; Ni -2.50 -0.03 -0.86; Ni 1.57 1.94 0.87; Ni -0.46 -0.81 2.53; Ni -1.04 -1.85 -1.73; Ni -2.24 0.13 1.60; Ni -1.04 1.79 -1.82; Ni -0.42 1.76 2.61; Si -1.58 -0.03 -3.07"}, "the highest saddle, in r²SCAN": {"on a hop in which": "an atom of Ni moves 1.31 Å and the guest moves 1.29 Å", "guest's nearest atoms' distances, Å": {"Si": [2.12, 2.18, 2.45], "Ni": [2.15, 2.16, 2.47, 2.51, 2.63, 2.64]}, "guest's Bader charge, e": -0.23, "guest's Bader volume, Å³": 10.9, "guest's moment, μB": 2.03, "relaxation volume, Å³": 20.4, "atoms around the guest (x y z from it, Å)": "Si 2.01 0.62 -0.26; Ni -1.63 0.53 -1.30; Ni 0.33 -2.12 0.22; Si -1.07 0.56 1.82; Si -0.59 -1.41 -1.91; Ni 0.40 2.41 0.34; Ni 1.41 0.54 2.01; Ni -2.09 -1.34 0.86; Ni 0.75 0.49 -2.48; Ni 2.26 -1.34 -1.46; Ni -0.27 -1.38 2.71; Si -0.50 2.35 -1.90; Ni 2.76 -1.36 0.98; Ni -2.08 2.35 0.85"}, "path": {"about": "Energies here are r²SCAN's with the quicker settings, over form A, which is the lowest with the final ones. These hops can be repeated without end, and each round advances the guest by 3.7 Å along [0 1 0] on average.", "forms": {"A": {"energy, eV": 0.0, "form": "The guest is on a site of Ni, 0.18 Å from its centre. Empty or shared site: Ni (3.3 Å from the guest). An atom of Ni (2.7 Å from the guest) lies off the sites, 2.05 Å from an atom of Si. An atom of Ni (3.9 Å from the guest) lies off the sites, 2.05 Å from an atom of Si."}, "B": {"energy, eV": 0.05, "form": "The guest is on a site of Ni, 0.08 Å from its centre. Empty or shared site: Ni (2.5 Å from the guest). An atom of Ni (2.5 Å from the guest) lies off the sites, 2.14 Å from an atom of Ni. An atom of Ni (2.8 Å from the guest) lies off the sites, 2.06 Å from an atom of Si."}, "C": {"energy, eV": 0.06, "form": "The guest is on a site of Ni, 0.1 Å from its centre. Empty or shared sites: Ni (3.4 Å from the guest), Ni (5.7 Å from the guest). An atom of Ni (2.6 Å from the guest) lies off the sites, 2.07 Å from an atom of Si. An atom of Ni (4.4 Å from the guest) lies off the sites, 2.13 Å from an atom of Ni. An atom of Ni (6.0 Å from the guest) lies off the sites, 2.14 Å from an atom of Si."}, "D": {"energy, eV": 0.4, "form": "The guest lies off the sites, 0.99 Å from the nearest. Empty or shared site: Ni (1.0 Å from the guest). An atom of Ni (2.1 Å from the guest) lies off the sites, 2.05 Å from an atom of Si."}, "E": {"energy, eV": 0.32, "form": "The guest is on a site of Ni, 0.68 Å from its centre. Empty or shared site: Ni (3.1 Å from the guest). An atom of Ni (2.2 Å from the guest) lies off the sites, 2.14 Å from an atom of Ni. An atom of Ni (4.2 Å from the guest) lies off the sites, 2.06 Å from an atom of Si."}}, "hops": [{"from": "B", "to": "C", "in which": "an atom of Ni moves 2.0 Å, an atom of Ni moves 1.76 Å, an atom of Ni moves 1.14 Å and an atom of Ni moves 1.11 Å", "top, eV": 0.51}, {"from": "C", "to": "D", "in which": "an atom of Ni moves 1.85 Å, an atom of Ni moves 1.3 Å and the guest moves 1.08 Å", "top, eV": 0.57}, {"from": "D", "to": "E", "in which": "an atom of Ni moves 1.31 Å and the guest moves 1.29 Å", "top, eV": 0.69}, {"from": "E", "to": "D", "in which": "an atom of Ni moves 1.31 Å and the guest moves 1.29 Å", "top, eV": 0.69}, {"from": "D", "to": "C", "in which": "an atom of Ni moves 1.85 Å, an atom of Ni moves 1.3 Å and the guest moves 1.08 Å", "top, eV": 0.57}, {"from": "C", "to": "B", "in which": "an atom of Ni moves 2.0 Å, an atom of Ni moves 1.76 Å, an atom of Ni moves 1.14 Å and an atom of Ni moves 1.11 Å", "top, eV": 0.51}]}, "run_times": ["r²SCAN relaxation of the perfect supercell, in our DFT code (96 atoms): 31 s on 16 vCPUs (AMD EPYC).", "r²SCAN single points at the full cutoff, on the fine mesh with a search for lower electronic states, and on the coarse mesh, in our DFT code, 12 runs (96 to 97 atoms): 26 to 31 s each on one H100.", "single points in PBEsol, RPBE, optB86b-vdW, in our DFT code, 2 runs (96 to 97 atoms): 16 to 228 s each on one H100.", "relaxations of a reference crystal or molecule in each functional, in our DFT code, 8 runs (1 to 12 atoms): 6 to 52 s each on 8 vCPUs (AMD EPYC).", "a search for forms and paths with the learned potential PET-OMat-S 1.0, which only proposes structures (97 atoms): 667 s on 8 vCPUs (AMD EPYC).", "a stretch of the search for the lowest path, which is many r²SCAN relaxations and elastic bands, in our DFT code (97 atoms): 1,359 s on one H100."]}